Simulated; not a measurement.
{"reaction": "H2O + Si(NH2)(OSiH3)3 → NH3 + Si(OH)(OSiH3)3", "site": "Si(NH2)(OSiH3)3 stands for an amino group on oxide. The surface is silicon oxynitride.", "what": "Exchange. It breaks H–O and Si–N, and makes H–N and Si–O.", "about": "In area-selective deposition, unwanted growth often starts at a few sites or flaws of the surface that should stay bare. This is one first reaction at such a site, of a precursor, a fragment of one, an inhibitor, a co-reactant or a by-product. The second reactant is a small molecule that stands for one site of a surface, and its other groups only cap the bonds that would go on into the solid. It's free in the gas, so it lacks the solid's stiffness, crowding and neighbouring sites, and a cap that bends round and binds can set a value or a trend. Each molecule is taken as a monomer, though some dimerise, as many of Al's do. The entropies and rates are those of two free molecules, so they don't give a chance of sticking to a surface. The reaction was listed by rule, so the same pair may react faster in another way, and its molecules may never have been made. A complex may be held by a cap, and needn't be the lowest. Formulas show which atoms were joined at the start, and no multiple bonds.", "method": {"program": "PySCF 2.15.1, in Gaussian basis sets with density fitting. Elements beyond Kr have scalar-relativistic core potentials, and lighter ones no relativity.", "search": "The learned potential OrbMol-v2 searched each molecule's shapes, conformers and spins. It sought the path from random guesses with the bonds half made, and by drawing the free molecules together, and followed each saddle down on both sides. Isomers of one complex are taken to interconvert freely.", "structures": "The lowest few forms of each molecule and the lowest path's saddles were relaxed in ωB97X-D3(BJ), in def2-TZVP with def2-SVP on C and H. So were that path's intermediates, and the reactants' complex and the deepest one where the potential binds them by over 34 kJ/mol, in one whole spin. That functional also gave the harmonic vibrations (by finite differences), the dipoles, the Mayer bond orders and the Hirshfeld charges, whose free atoms are spherical, spin-restricted Hartree–Fock ones.", "energies": "Single points on those structures in def2-TZVPD, with no counterpoise correction. ωB97M-V is the main method, and each molecule has the spin that is lowest in it. Open shells are unrestricted, and so is a singlet saddle, pair's complex or molecule with a partly filled d shell, where ωB97X-D3(BJ) finds that lower. Those states were tested for stability only in that functional, from which the others start. The d⁰ molecules of Cr, Ru and Os were tested too, unless a doubt says otherwise, but are taken as open shells only where all four functionals prefer that by 8 kJ/mol or more, since exact exchange favours it. Other singlet molecules are restricted and untested. r²SCAN has no exact exchange, and usually puts barriers too low. Spin–orbit coupling is left out, but for the levels of free O, OH and halogen atoms, which are from separate first-order PBE0 runs in our DFT code.", "CCSD(T)": "On restricted Hartree–Fock orbitals with a frozen core, in def2-TZVPP, plus MP2's change on going to def2-QZVPP. It isn't extrapolated to a complete basis. Transition metals' outer s and p shells, and the d shells of Ga to Br and In to I, are correlated in these valence bases with no counterpoise correction, which overbinds their saddles and complexes (by up to 26 kJ/mol, or 39%, in a few tests in MP2).", "thermal_terms": "Ideal gases at 1 bar, of rigid rotors with unscaled harmonic vibrations, each in one conformer. The entropy of modes under about 100 cm⁻¹ is damped by Grimme's formula. All the methods share these terms.", "rates": "Transition-state theory from the free reactants over each saddle, with Eckart's tunnelling. That is in series with their meeting, as hard spheres 5 Å across, and with the products' parting, by detailed balance with such a meeting (or for a single product, with its falling apart at kT/h). They're forward rates, in the limit of high pressure, with any complex in a steady state. An error of 10 kJ/mol changes one eightfold at 300 °C. The shared entropies' error can be tenfold too, and isn't in the spread."}, "known_errors": ["Against measurements on small molecules, ωB97M-V missed three of our five marks. Its reaction enthalpies are off by 7 kJ/mol on average (8%) in 27 cases with no transition metal, which passed, and by 20 (24%) in 14 with one, which missed. Its 16 rates of abstraction are off threefold on average, which passed. Its 12 other rates are off twentyfold, and their changes between like cases by 106%, which missed. The worst are its only two of transition metals: Ti(NMe2)4 with NH3 is ten million times too slow, for no known reason, and Fe(CO)4 with H2, which changes spin, 20,000 times too fast. Its 20 activation energies are off by 7 kJ/mol (42%), which missed. In that order CCSD(T), which lacks that Ti case, is off by 6%, 16%, elevenfold, eightfold and 21%. Four more cases have no calculated rate. Nearly all the rates are of silanes and germanes, and none is of Mo, W, Ru, Rh or Ir, nor of an exchange between centres, a silylation, an addition to an oxo or a transfer of O.", "In 47 random cases with a rate, most of them small, a separate search from other random starts gave one over ten times higher in 1 (2%), by 300,000 times, and over ten times lower in 2.", "DFT refines only the potential's lowest saddle for a stage, unless that fails. ", "No site's model was checked against a measurement on a surface. So a small difference between two sites may be chance."], "molecules": {"H2O": {"spin": "singlet", "reacting_bonds": ["H–O 0.96 Å, order 1.00"], "dipole_D": 2.05, "symmetry_number": 2}, "Si(NH2)(OSiH3)3": {"spin": "singlet", "reacting_bonds": ["Si–N 1.70 Å, order 1.31"], "charges_e": ["Si +0.58"], "dipole_D": 1.16, "symmetry_number": 1}, "NH3": {"spin": "singlet", "reacting_bonds": ["H–N 1.01 Å, order 1.00"], "dipole_D": 1.7, "symmetry_number": 3}, "Si(OH)(OSiH3)3": {"spin": "singlet", "reacting_bonds": ["Si–O 1.63 Å, order 1.34"], "charges_e": ["Si +0.61"], "dipole_D": 0.85, "symmetry_number": 1}}, "reaction_enthalpy_at_298_K_kJ_mol": {"ωB97M-V": -42.6, "PW6B95-D3(BJ)": -43.5, "PBE0-D3(BJ)": -39.9, "r²SCAN-D4": -45.5, "CCSD(T)": -45.1, "range": "5.6 kJ/mol, 13% of their mean size", "signs": "agree"}, "of_which_zero_point_kJ_mol": 2.7, "reaction_entropy_at_298_K_J_mol_K": 2.7, "ωB97M-V_reaction_free_energy_at_1_bar_kJ_mol": {"100 °C": -43.4, "200 °C": -43.2, "300 °C": -42.9, "400 °C": -42.5}, "paths": [{"whole_spin": "singlet", "tries": 224, "path": "The lowest found. A lower one may exist.", "stages": [{"saddle_between": "the reactants' complex and the products' complex, by descents on the potential, whose saddle is like this one", "imaginary_mode_cm-1": "202i", "enthalpy_over_the_free_reactants_at_298_K_kJ_mol": {"ωB97M-V": 81.1, "PW6B95-D3(BJ)": 78.8, "PBE0-D3(BJ)": 80.0, "r²SCAN-D4": 76.6, "CCSD(T)": 90.9, "range": "14.3 kJ/mol, 18% of their mean size", "signs": "agree"}, "of_which_zero_point_kJ_mol": 18.2, "entropy_at_298_K_J_mol_K": -194.3, "parting": ["H–O 1.78 Å, order 0.10", "Si–N 1.87 Å, order 0.83"], "forming": ["H–N 1.04 Å, order 0.88", "Si–O 2.30 Å, order 0.26"], "other_bonds_between_the_two": ["O–Si 2.03 Å, order 0.48"], "charge_on_the_first_reactants_atoms_e": -0.02, "structure_Å": "O 0.00 0.00 0.00; H -0.22 0.82 0.44; H 1.09 -1.29 0.55; N 1.74 -1.76 -0.11; H 1.55 -2.75 -0.21; H 2.71 -1.63 0.16; Si 1.32 -0.83 -1.69; O 2.23 -1.79 -2.66; Si 1.97 -2.31 -4.20; H 3.27 -2.79 -4.73; H 1.00 -3.44 -4.20; H 1.46 -1.21 -5.05; O -0.19 -1.05 -2.15; Si -1.53 -0.54 -1.21; H -1.94 0.89 -1.08; H -2.53 -0.96 -2.27; H -1.94 -1.47 -0.11; O 2.11 0.58 -1.68; Si 1.71 2.11 -1.20; H 2.69 3.02 -1.84; H 1.83 2.24 0.28; H 0.34 2.47 -1.63"}]}], "rates": {"°C": [100, 200, 300, 400], "log10_rate_constant_cm3_per_molecule_and_s": {"ωB97M-V": [-27.8, -25.1, -23.3, -22.1], "PW6B95-D3(BJ)": [-27.5, -24.9, -23.1, -21.9], "PBE0-D3(BJ)": [-27.6, -25.0, -23.2, -22.0], "r²SCAN-D4": [-27.2, -24.6, -22.9, -21.7], "CCSD(T)": [-29.2, -26.2, -24.2, -22.8], "range": [2.0, 1.6, 1.3, 1.1]}, "ωB97M-V_log10_chance_per_collision": [-18.5, -15.9, -14.2, -12.9], "ωB97M-V_limited_at_300_°C_by": "a saddle", "ωB97M-V_tunnelling_factor_at_the_highest_saddle": [1.0, 1.0, 1.0, 1.0]}, "doubts": ["Some of these results are doubtful; see the notes after them."], "notes_on_the_results": {"doubts": ["The highest saddle is also held by another of the model's groups (O–Si 2.03 Å, order 0.48). Unless that is a neighbouring group of the site itself, a surface may not offer it, so the saddle may lie too low."]}, "run_times": ["search over shapes, conformers and spins, with the learned potential OrbMol-v2, 4 runs (3 to 19 atoms): 12 to 70 s each on 4 vCPUs (AMD EPYC, Intel Xeon).", "ωB97X-D3(BJ) relaxations and vibrations, and single points in four functionals, in PySCF, 2 runs (3 to 4 atoms): 16 to 18 s each on 4 vCPUs (AMD EPYC).", "ωB97X-D3(BJ) relaxations and vibrations, and single points in four functionals, in PySCF, 2 runs (18 to 19 atoms): 841 to 1,183 s each on 16 vCPUs (AMD EPYC).", "search for a reaction's path, with the learned potential OrbMol-v2, 2 runs (22 atoms): 908 to 1,181 s each on 16 vCPUs (AMD EPYC).", "ωB97X-D3(BJ) saddle search and vibrations, and single points in four functionals, in PySCF (22 atoms): 1,001 s on 16 vCPUs (AMD EPYC).", "CCSD(T) in a triple-zeta basis, and MP2 in that and a quadruple-zeta one, in PySCF, 3 runs (18 to 22 atoms): 2,219 to 8,233 s each on 32 vCPUs (AMD EPYC, Intel Xeon).", "CCSD(T) in a triple-zeta basis, and MP2 in that and a quadruple-zeta one, in PySCF, 2 runs (3 to 4 atoms): 5 to 8 s each on 4 vCPUs (AMD EPYC)."]}